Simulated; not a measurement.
{"property": "segregation of a dopant, solute or vacancy to a planar fault", "host": "Ru", "host_structure": "hcp", "fault": "coherent twin boundary on (1 0 -1 1)", "guest": "a vacancy of Ru", "series": ["Guests on sites of Ru at the coherent twin boundary on (1 0 -1 1) in hcp Ru"], "definition": "A segregation energy is that of the cell with the guest at a site, less that with it at the reference, 8.4 Å from the fault's middle. A negative one means that the fault binds the guest. The crystal is mirrored across the boundary.", "method": "r²SCAN, with plane waves and PAW, in a fixed periodic cell of 252 sites, in which the faults lie 19 Å apart and the guest 9.7 Å from its images. The learned potential PET-MAD, which knows no charge, relaxed 15 starts, with the guest or its neighbours pushed off each site. r²SCAN relaxed every atom, from each ideal site, keeping each start's symmetry. The plane waves faded out smoothly about a cutoff of 450 eV, with Gaussian smearing of 0.2 eV, and energies are taken to zero width. It was relaxed on 4×3×1 k-points, and its energy is on 7×6×1 (generalised). The DFT code's search for lower electronic states ran on each final structure, on the coarser mesh, and included magnetic ones. PBEsol and RPBE repeated the main sites as single points on r²SCAN's structures, at 360 and 360 eV. The structures were scaled by 0.996 for PBEsol and 1.011 for RPBE, which brings the pure host to that functional's own volume. There is no spin–orbit coupling, and no vibration or temperature. Neighbours are listed out to 3.22 Å, or to 1.22 times the nearest one's distance if that is more.", "known_errors": "These segregation energies haven't been checked against measurements. Wider or longer cells, or denser k-meshes, moved the energies of ten substitutional solutes in nonmagnetic elemental metals by 0.005 eV (5%) on average, and at most by 0.02. Larger cells weren't tried in compounds. A search with three times the starts and no symmetry changed one of 13 cases drawn at random, none of them an interstitial, by over 0.01 eV. That was Ni in TiN, by 0.06, which can leave its site in several directions. A metal's expansion is an estimate, corrected by the finer mesh's stress and a guessed stiffness, and can differ by 0.05 Å from its relaxed structure's.", "segregation_energy_on_the_tighter_site_in_the_fault's_middle_plane_eV": {"r2SCAN": -0.722, "PBEsol": -0.772, "RPBE": -0.677}, "agreement": "The methods agree on the sign. They span 0.095, or 13% of their mean size.", "sites": [{"height_ang": 0.0, "segregation_energy_eV": {"r2SCAN": -0.722, "PBEsol": -0.772, "RPBE": -0.677}, "r2SCAN": {"without_the_guest": {"neighbours_ang": "2 Ru at 2.526, 4 Ru at 2.610, 2 Ru at 2.617, 1 Ru at 2.623, 2 Ru at 2.704", "bader_charge_e": 0.0}, "neighbours_ang": "2 Ru at 2.419, 2 Ru at 2.583, 4 Ru at 2.588, 1 Ru at 2.609, 2 Ru at 2.665", "segregation_on_the_coarser_mesh_eV": -0.753}}, {"height_ang": 0.0, "segregation_energy_eV": {"r2SCAN": 0.104, "PBEsol": 0.124, "RPBE": 0.096}, "r2SCAN": {"without_the_guest": {"neighbours_ang": "2 Ru at 2.617, 1 Ru at 2.623, 2 Ru at 2.704, 4 Ru at 2.726, 4 Ru at 2.886", "bader_charge_e": 0.0}, "neighbours_ang": "3 Ru at 2.559, 2 Ru at 2.689, 4 Ru at 2.742, 4 Ru at 2.887", "segregation_on_the_coarser_mesh_eV": 0.083}}, {"height_ang": -1.89, "segregation_energy_eV": {"r2SCAN": -0.177}, "r2SCAN": {"without_the_guest": {"neighbours_ang": "3 Ru at 2.609, 1 Ru at 2.675, 2 Ru at 2.685, 2 Ru at 2.704, 2 Ru at 2.716, 2 Ru at 2.726", "bader_charge_e": -0.01}, "neighbours_ang": "2 Ru at 2.515, 1 Ru at 2.557, 1 Ru at 2.655, 2 Ru at 2.677, 4 Ru at 2.686, 2 Ru at 2.765", "segregation_on_the_coarser_mesh_eV": -0.195}}, {"height_ang": -8.07, "segregation_energy_eV": {"r2SCAN": -0.008}, "r2SCAN": {"without_the_guest": {"neighbours_ang": "6 Ru at 2.642, 6 Ru at 2.705", "bader_charge_e": 0.0}, "neighbours_ang": "3 Ru at 2.610, 2 Ru at 2.620, 1 Ru at 2.635, 6 Ru at 2.687", "segregation_on_the_coarser_mesh_eV": -0.014}}, {"height_ang": -8.41, "role": "the reference", "stands_at_eV": 0.0, "r2SCAN": {"without_the_guest": {"neighbours_ang": "6 Ru at 2.643, 4 Ru at 2.702, 2 Ru at 2.705", "bader_charge_e": 0.0}, "neighbours_ang": "5 Ru at 2.615, 1 Ru at 2.635, 2 Ru at 2.678, 4 Ru at 2.688"}}], "relaxation_volume_at_the_reference_from_the_cell's_pressure_r2SCAN_ang3": -4.1, "clean_fault_r2SCAN": {"energy_mJ_per_m2": 589, "expansion_along_the_normal_ang": 0.06, "volume_for_each_site_ang3": 13.55}, "perfect_crystal_r2SCAN": {"space_group": "P6_3/mmc (194)", "unstrained_cell_to_which_the_indices_refer": {"a_ang": 2.704, "b_ang": 2.704, "c_ang": 4.263, "alpha": 90.0, "beta": 90.0, "gamma": 120.0}, "bulk_modulus_at_fixed_shape_and_sites_GPa": 338}, "structures_r2SCAN": {"about": "The atoms are those nearest the guest, in Å from it, with z along the fault's normal.", "cell_ang": [[0.0, -9.727, 0.0], [9.465, 4.864, 0.0], [0.0, 0.0, 37.078]], "at_a_height_of_0.0_ang": ["Ru 0.000 -1.089 -2.160", "Ru 0.000 -1.089 2.160", "Ru 1.285 -2.240 0.000", "Ru -1.285 -2.240 0.000", "Ru 1.342 1.183 -1.871", "Ru 1.342 1.183 1.871", "Ru -1.342 1.183 -1.871", "Ru -1.342 1.183 1.871", "Ru 0.000 2.609 0.000", "Ru 2.665 -0.013 0.000", "Ru -2.665 -0.013 0.000", "Ru 2.693 -1.090 -2.264", "Ru 2.693 -1.090 2.264", "Ru -2.693 -1.090 -2.264", "Ru -2.693 -1.090 2.264", "Ru -2.703 2.610 0.000", "Ru 2.703 2.610 0.000", "Ru 0.000 -3.660 -1.862", "Ru 0.000 -3.660 1.862", "Ru 1.344 0.031 -4.281", "Ru 1.344 0.031 4.281", "Ru -1.344 0.031 -4.281", "Ru -1.344 0.031 4.281", "Ru 0.000 2.283 -3.964", "Ru 0.000 2.283 3.964", "Ru -1.347 3.771 -2.268", "Ru -1.347 3.771 2.268", "Ru 1.347 3.771 -2.268", "Ru 1.347 3.771 2.268", "Ru 4.057 1.185 -1.881"], "at_the_reference": ["Ru -1.318 -1.495 -1.691", "Ru 1.318 -1.495 -1.691", "Ru 0.000 1.131 2.358", "Ru 1.320 2.232 0.353", "Ru -1.320 2.232 0.353", "Ru 0.000 -2.617 0.308", "Ru -1.339 -1.117 2.033", "Ru 1.339 -1.117 2.033", "Ru 2.687 0.001 -0.003", "Ru -2.687 0.001 -0.003", "Ru 1.345 1.119 -2.041", "Ru -1.345 1.119 -2.041", "Ru 0.000 -0.364 -3.745", "Ru 2.697 1.107 2.380", "Ru -2.697 1.107 2.380", "Ru 0.000 3.358 -1.711", "Ru -2.702 -2.611 0.345", "Ru 2.702 -2.611 0.345", "Ru 0.000 3.733 2.041", "Ru 0.000 -3.732 -2.047", "Ru 1.347 -0.012 4.432", "Ru -1.347 -0.012 4.432", "Ru -2.708 -0.366 -3.755", "Ru 2.708 -0.366 -3.755", "Ru -1.349 -3.748 2.391", "Ru 1.349 -3.748 2.391", "Ru -4.056 -1.486 -1.715", "Ru 4.056 -1.486 -1.715", "Ru 4.058 2.245 0.336", "Ru -4.058 2.245 0.336"]}, "run_times": ["r²SCAN relaxation of the perfect crystal, in the DFT code (2 atoms): 19 s on 8 vCPUs (AMD EPYC).", "a search of a boundary's structures on the learned potential PET-MAD (36 atoms): 39 s on 16 vCPUs (Intel Xeon).", "r²SCAN relaxation of a fault, with single points of it and of the perfect crystal, in the DFT code (36 atoms): 875 s on 16 vCPUs (AMD EPYC).", "a search of a guest's sites and forms on the learned potential PET-MAD (252 atoms): 55 s on 16 vCPUs (Intel Xeon).", "r²SCAN runs of the wide cell without a guest, in the DFT code, 2 runs (252 atoms): 910 to 3,319 s each on 16 vCPUs (AMD EPYC 9755, Intel Xeon).", "r²SCAN relaxation and single point of a guest at one site, in the DFT code, 5 runs (251 atoms): 3,016 to 7,144 s each on 32 vCPUs (AMD EPYC, AMD EPYC 9755).", "PBEsol search for the perfect crystal's volume, in the DFT code (2 atoms): 7 s on 8 vCPUs (AMD EPYC).", "PBEsol single points on r²SCAN's structures, in the DFT code, 3 runs (251 atoms): 1,348 to 3,024 s each on 32 vCPUs (AMD EPYC 9755).", "RPBE search for the perfect crystal's volume, in the DFT code (2 atoms): 9 s on 8 vCPUs (AMD EPYC).", "RPBE single points on r²SCAN's structures, in the DFT code, 3 runs (251 atoms): 1,495 to 1,957 s each on 32 vCPUs (AMD EPYC 9755)."]}